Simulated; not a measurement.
{"property": "binding of a point defect to a dislocation", "host": "Pt", "host_structure": "fcc", "dislocation": "1/2⟨110⟩ 60° dislocation", "burgers_vector": "1/2⟨110⟩, 2.77 Å long", "line": "⟨110⟩", "glide_plane": "{111}", "defect": "S in place of Pt", "series": ["Substitutes for Pt, and its vacancy, at the 1/2⟨110⟩ 60° dislocation in Pt, by defect", "S in place of Pt at the dislocations of Pt, by dislocation", "Substitutional S at the 1/2⟨110⟩ 60° dislocation in fcc elements, by host"], "definition": "The defect's energy in the perfect crystal less that at its best place found at the core, each over the same cell without it, so that a positive value means attraction. The defect is defined by the atoms added and removed, and may take any shape.", "cell": "A periodic cell of 630 atoms, 8.3 Å long along the line, has two straight dislocations of opposite sign. Each lies 22 Å from the nearest other, and the cell was strained to cancel its mean normal stresses across the line, which leaves shear stresses of up to 0.9 GPa. Like dislocations repeat every 42 Å on a glide plane, which makes a split or spread core narrower than a lone one. One dislocation takes the defect.", "method": "Plane-wave PAW DFT in our DFT code, at 0 K, with no vibrations or spin–orbit coupling. Every run has a cutoff of 330 eV (the middle of its fade, and below the program's default for many elements), with our DFT code's larger frozen core for Pt, and Gaussian smearing of 0.25 eV. PBEsol relaxed the structures, at its own lattice. The values in r²SCAN and RPBE are single points on those, scaled to each one's own volume. Each supercell's energy follows our DFT code's search for lower electronic states, magnetic ones included. The reference is a perfect supercell of 243 atoms with the same length along the line. Forces are under 0.02 eV/Å, with the atoms over 11 Å across the line from the defect held, on a 1×1×2 k-mesh that is shifted by a quarter step. Half-shifted meshes of 2×2×8 and 3×3×8 in the two cells, run from the same moments with no new search, change PBEsol's binding by -0.02 eV, which is added to each method's value. They also decide between places within 0.08 eV.", "search": "At the core the learned potential PET-MAD made 37 relaxations, from unlike sites and from random leaps. DFT relaxed 6 structures: the lowest of those and some sites picked for their strain or bonding. The perfect crystal was searched likewise, with 2 in DFT.", "known_errors": "This kind of calculation narrowly missed its check against measurements. r²SCAN gave 9 of 13 bindings within a factor of 1.5 (median error 18%), while H in Al, N in Fe, O in Ta and Ag in Al were 36 to 70% too weak. Differences between like cases had 13 of 16 signs right, but a median error of 53%, where 50% was allowed. That covers only the hosts Al, Fe, Ni, Cu, Ag, Ta and W. In a test with embedded-atom potentials, this cell bound a vacancy 15% more strongly in Al and 26% more strongly in Cu than a cell over twice as wide. In 5 DFT repeats, a line at least half as long again changed the binding by 0.015 eV (3%) on average. In 11 random cases, a search twice as wide and from another seed changed none by over 0.03 eV (3%). On nine bindings in Al, Cu, Mo and W, eight of them in smaller cells, r²SCAN in VASP differed by 0.012 eV (2%) on average, and by at most 0.035 eV (9%). On 27 in Al, Nb and Ta it differed by 0.029 eV (4%) on average, and most for Fe, whose moments differed too: by 0.12 eV (14%) in Ta, and by 0.23 eV in Nb, where our DFT code found no binding. In 58 tests of r²SCAN, PBEsol and RPBE on small cells, these settings gave forces within 0.5% of those at 600 eV with the default cores.", "binding_energy_eV": {"PBEsol": 1.12, "r²SCAN": 1.42, "RPBE": 1.2}, "agreement": "All find attraction. They span 0.30 eV, or 24% of their mean size.", "by_place": {"about": "PBEsol's binding at each unlike place that it relaxed, on the relaxations' mesh, plus the finer meshes' change of the best place's binding. So the other rows can be 0.1 eV off.", "columns": ["x from the core's middle (Å)", "y", "the clean site's volume (% over the crystal's)", "nearest atoms", "binding (eV)"], "rows": [[0.3, 1.9, 7.7, "4 Pt at 2.26–2.32 Å", 1.12], [2.7, 1.9, 4.9, "4 Pt at 2.27–2.32 Å", 1.08], [1.4, 2.1, 7.7, "5 Pt at 2.30–2.80 Å", 0.78], [2.8, -0.2, -0.4, "6 Pt at 2.29–2.56 Å", 0.6], [-1.7, 0.2, -1.8, "6 Pt at 2.26–2.81 Å", 0.47], [-8.0, -12.1, -0.2, "8 Pt at 2.34–2.91 Å", 0.01, "between the dislocations"]]}, "structures_in_PBEsol": {"about": "Of the main states. Atoms are given in Å from the guest, with z along the line, and at the core y normal to {111}. The crystal's nearest neighbours are 2.77 Å apart. A Löwdin charge depends on its basis, and suits only a comparison of the two places.", "clean_core": {"atoms_unlike_the_crystal's_by_common_neighbour_analysis_in_2.77_ang_of_line": {"hcp": 4, "other": 3}}, "at_the_core": {"ang_from_the_core's_middle": 1.9, "side": "away from the extra half-plane (stretched)", "clean_site's_Voronoi_volume_percent_over_the_crystal's": 7.7, "nearest_atoms": "4 Pt at 2.26–2.32 Å", "ang_off_its_site": 1.42, "host_atoms_that_moved_over_0.3_bonds": 0, "Lowdin_charge_e": 0.03, "moment_added_to_the_cell_muB": 0.0, "atoms": ["S 0.00 0.00 0.00", "Pt 0.89 0.01 2.07", "Pt -2.27 0.00 0.09", "Pt -0.23 2.25 0.43", "Pt 0.02 -2.31 -0.13", "Pt -0.21 2.19 -2.32", "Pt 2.32 2.21 -0.71", "Pt -1.88 0.04 -2.73", "Pt 2.26 -2.26 1.19", "Pt 3.40 0.10 0.77", "Pt -2.00 0.03 2.86", "Pt -2.26 -2.30 -1.41", "Pt -2.26 -2.33 1.38", "Pt -0.03 -2.36 2.68", "Pt 2.27 -2.27 -1.60", "Pt 0.91 0.06 -3.48", "Pt -0.02 -2.30 -2.87", "Pt -2.82 2.22 -1.24", "Pt 2.36 2.27 2.05", "Pt 3.35 0.09 -1.98", "Pt -0.24 2.17 3.25", "Pt -2.84 2.24 1.57"]}, "in_the_perfect_crystal": {"nearest_atoms": "8 Pt at 2.33–2.90 Å", "ang_off_its_site": 0.68, "host_atoms_that_moved_over_0.3_bonds": 0, "Lowdin_charge_e": 0.02, "moment_added_to_the_cell_muB": 0.0, "atoms": ["S 0.00 0.00 0.00", "Pt 0.26 0.37 2.29", "Pt -2.16 0.37 0.88", "Pt 1.07 -1.92 0.88", "Pt -1.34 -1.90 -0.52", "Pt -0.53 2.64 0.85", "Pt 2.67 0.38 0.86", "Pt -2.14 0.38 -1.91", "Pt 1.08 -1.89 -1.91", "Pt 1.85 2.60 -0.52", "Pt -0.53 2.61 -1.89", "Pt 2.64 0.37 -1.89", "Pt 0.26 0.37 -3.25", "Pt -1.36 -1.93 2.29", "Pt 1.86 2.63 2.25", "Pt -2.93 2.63 -0.52", "Pt 3.46 -1.89 -0.52", "Pt -1.33 -1.89 -3.28"]}}, "run_times": ["PBEsol relaxation of the host alone in the dipole's cell, with a search for lower electronic states, in our DFT code (630 atoms): 167 s on one H200.", "a search of a defect's sites and shapes, with the learned potential PET-MAD, 2 runs (243 to 630 atoms): 181 to 318 s each on 16 vCPUs (Intel Xeon).", "PBEsol relaxation of the defect in the dipole's cell, with a search for lower electronic states, in our DFT code, 6 runs (630 atoms): 160 to 164 s each on one H100.", "PBEsol single point of the host alone in the dipole's cell, on a finer mesh, in our DFT code (630 atoms): 90 s on one H200.", "PBEsol single point of the defect in the dipole's cell, on a finer mesh, in our DFT code, 2 runs (630 atoms): 164 to 167 s each on one H100.", "r²SCAN single point of the defect in the dipole's cell, with a search for lower electronic states, in our DFT code (630 atoms): 267 s on one H100.", "r²SCAN single point of the host alone in the dipole's cell, with a search for lower electronic states, in our DFT code (630 atoms): 267 s on one H100.", "RPBE single point of the defect in the dipole's cell, with a search for lower electronic states, in our DFT code (630 atoms): 140 s on one H100.", "RPBE single point of the host alone in the dipole's cell, with a search for lower electronic states, in our DFT code (630 atoms): 136 s on one H100.", "PBEsol relaxation of the host alone in the perfect supercell, with a search for lower electronic states, in our DFT code (243 atoms): 576 s on 16 vCPUs (AMD EPYC).", "PBEsol relaxation of the defect in the perfect supercell, with a search for lower electronic states, in our DFT code, 2 runs (243 atoms): 27 s each on one H100.", "PBEsol single point of the host alone in the perfect supercell, on a finer mesh, in our DFT code (243 atoms): 25 s on one H200.", "PBEsol single point of the defect in the perfect supercell, on a finer mesh, in our DFT code, 2 runs (243 atoms): 26 s each on one H100.", "r²SCAN single point of the defect in the perfect supercell, with a search for lower electronic states, in our DFT code (243 atoms): 40 s on one H100.", "r²SCAN single point of the host alone in the perfect supercell, with a search for lower electronic states, in our DFT code (243 atoms): 1,167 s on 16 vCPUs (AMD EPYC).", "RPBE single point of the defect in the perfect supercell, with a search for lower electronic states, in our DFT code (243 atoms): 23 s on one H100.", "RPBE single point of the host alone in the perfect supercell, with a search for lower electronic states, in our DFT code (243 atoms): 668 s on 16 vCPUs (AMD EPYC)."]}